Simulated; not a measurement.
{"formula": "Ba2WN3", "space_group": "P-1", "property": "lattice thermal conductivity", "of": {"temperature_K": 300}, "method": {"name": "the phonons' Boltzmann equation with three-phonon, four-phonon and isotope scattering, and wave-like tunnelling between branches, on forces from r²SCAN", "program": "The DFT code, phono3py 4.13 and FourPhonon 1.3, with our own scripts for the force constants", "known_error": "In our test of r²SCAN near 300 K on 44 crystals that are bonded in three dimensions, it lay typically 13% above single crystals' measured values and 50% above polycrystals', and one in ten was off by a factor of 2."}, "notes": ["The crystal is taken as perfectly ordered, and any mixing of its elements on one kind of site, as in a solid solution, would usually lower the conductivity, and greatly if their masses differ widely.", "The conductivity is a mean over directions, for the perfect lattice as it is at 0 K, whether or not that survives to this temperature.", "The force constants were fitted to the forces in 142 randomly displaced supercells, with Born charges found by perturbation theory with r²SCAN.", "The strongest bonds set the cubic forces' share, which says little of a loosely held atom.", "The carriers' medians are weighted by the heat that each mode carries, and that of the free path needn't be the product of the other two. These medians follow whichever modes still carry the heat, so more scattering can raise them.", "Branches are counted from the lowest at each wavevector.", "The phonons' mesh has 729 wavevectors, and a listed mode's share of the heat is that of all its equivalent wavevectors together. The modes nearest Γ also stand for the longer waves that the mesh misses, so their shares, and those of the lowest frequencies, depend on the mesh.", "Tunnelling between branches is in the conductivity, and is left out of the shares of the heat and of the medians.", "An element's sites are numbered in the order in which the structure lists them.", "Wavevectors q are in the reciprocal axes of the conventional cell.", "The values leave out spin–orbit coupling."], "structure": {"cell": {"a": 6.198, "b": 6.434, "c": 7.248, "alpha": 72.55, "beta": 68, "gamma": 63.55}, "sites": [["Ba", "2i", 0.0787, 0.192, 0.1799], ["Ba", "2i", 0.3423, 0.57, 0.292], ["W", "2i", 0.3552, 0.0601, 0.6888], ["N", "2i", 0.1132, 0.3509, 0.75], ["N", "2i", 0.3178, 0.915, 0.496], ["N", "2i", 0.4099, 0.8373, 0.9103]], "relaxed_in": "r²SCAN", "starting_structure": "a guess, made by putting other elements into a known structure and scaling its cell"}, "values": {"conductivity_W_per_m_K": 2.7, "conductivity_by_axis_W_per_m_K": {"a": 2.3, "b": 2.4, "c": 2.8}, "principal_conductivities_W_per_m_K": [2.2, 2.8, 3.1], "isotopically_pure_conductivity_W_per_m_K": 2.7, "conductivity_in_100_nm_grains_W_per_m_K": 2.0, "conductivity_by_axis_within_one_100_nm_grain_W_per_m_K": {"a": 1.7, "b": 1.8, "c": 2.1}, "frequency_below_which_heat_is_carried_in_100_nm_grains_cm-1": {"50%": 52, "90%": 138}, "percent_of_heat_by_the_lowest_three_branches_in_100_nm_grains": 62, "lattice_thermal_diffusivity_mm2_per_s": 1.5, "isochoric_heat_capacity_MJ_per_m3_K": 1.73, "heat_carriers": {"median_free_path_nm": 27, "median_speed_km_per_s": 2.0, "median_lifetime_ps": 11, "percent_of_heat_capacity_that_carries_half_the_heat": 1.0}, "frequency_below_which_heat_is_carried_cm-1": {"50%": 44, "90%": 115}, "percent_of_heat_by_frequency_cm-1": {"0 to 25": 19, "25 to 50": 40, "50 to 75": 18, "75 to 100": 8, "100 to 125": 5, "125 to 150": 3, "150 to 175": 1, "175 to 200": 1, "200 to 225": 0, "over 225": 5}, "percent_of_heat_by_branch": {"1": 20, "2": 26, "3": 26, "4": 3, "5": 2, "6": 2, "7 to 36": 20}, "modes_that_carry_the_most_heat": [{"branch": 3, "at": "q = (0, 1/9, 0)", "equivalent_wavevectors": 2, "frequency_cm-1": 29, "speed_km_per_s": 4.4, "lifetime_ps": 32, "percent_of_heat": 2.2}, {"branch": 3, "at": "q = (1/9, 0, 0)", "equivalent_wavevectors": 2, "frequency_cm-1": 28, "speed_km_per_s": 3.9, "lifetime_ps": 38, "percent_of_heat": 2.1}, {"branch": 3, "at": "q = (1/9, 0, 1/9)", "equivalent_wavevectors": 2, "frequency_cm-1": 30, "speed_km_per_s": 3.9, "lifetime_ps": 38, "percent_of_heat": 1.9}, {"branch": 3, "at": "q = (0, 0, 1/9)", "equivalent_wavevectors": 2, "frequency_cm-1": 25, "speed_km_per_s": 4.5, "lifetime_ps": 30, "percent_of_heat": 1.9}, {"branch": 2, "at": "q = (1/9, 0, 0)", "equivalent_wavevectors": 2, "frequency_cm-1": 16, "speed_km_per_s": 2.5, "lifetime_ps": 76, "percent_of_heat": 1.7}, {"branch": 2, "at": "q = (0, 0, 1/9)", "equivalent_wavevectors": 2, "frequency_cm-1": 12, "speed_km_per_s": 2.3, "lifetime_ps": 84, "percent_of_heat": 1.3}, {"branch": 1, "at": "q = (0, 1/9, 0)", "equivalent_wavevectors": 2, "frequency_cm-1": 12, "speed_km_per_s": 2.0, "lifetime_ps": 88, "percent_of_heat": 1.3}, {"branch": 3, "at": "q = (1/9, 1/9, 0)", "equivalent_wavevectors": 2, "frequency_cm-1": 30, "speed_km_per_s": 3.9, "lifetime_ps": 25, "percent_of_heat": 1.3}], "heat_capacity_weighted_anharmonic_linewidth_percent_of_frequency": 2.3, "cubic_forces_at_classical_thermal_displacements_percent_of_harmonic": 16, "four_phonon_percent_of_heat_carrying_phonons_scattering": 6, "tunnelling_percent_of_conductivity": 7}, "ground_state": {"method": "r²SCAN", "program": "dft", "energy_above_hull_meV_per_atom": 1, "magnetic_order": "none"}, "notes_on_the_results": {"notes": ["The direction of the lowest principal value lies 29° from a.", "The conductivity would be 7% higher without four-phonon scattering, and 1% lower in the relaxation-time approximation.", "Our own correction for the longest sound waves, which phono3py's mesh samples poorly, gives 12% of the conductivity.", "The grains' walls are taken to scatter every phonon. The conductivity in grains includes 0.18 W/(m K) of tunnelling, which was calculated again with the walls' scattering added to the modes' widths. The values by axis within one grain include tunnelling.", "Tunnelling isn't calculated again for the mean values without four-phonon scattering and with one isotope of each element, but is held at 0.18 W/(m K).", "By the fitted force constants, the lowest optical mode at Γ is 67 cm⁻¹, with 85% of its kinetic energy on Ba (62% on Ba2 and 23% on Ba1) and 11% on W; and the lowest mode of the waves that double the cell, at q = (1/2, 0, 1/2), is 44 cm⁻¹, with 84% of its kinetic energy on Ba (76% on Ba2) and 11% on N. A mode can be low because its atoms are heavy, so these shares needn't show which atom is held most loosely.", "A separate calculation of its harmonic spectrum, by frozen waves, found no imaginary mode at its own wavevectors.", "The remaining notes are on the crystal's structure and ground state.", "At its size, the gap in r²SCAN is typically 20 to 40% too narrow, by our tests, and can be under half the real one."]}, "run_times": {"this_property": ["Drawing of randomly displaced supercells: 2 s on 4 vCPUs (AMD EPYC).", "r²SCAN single point, 136 runs: from 6 s (36 atoms, 12 k-points) to 30 s (60 atoms, 9 k-points) on 16 vCPUs (AMD EPYC), summing to 28 min.", "r²SCAN single point, 10 runs (36 atoms): from 19 s to 28 s (both of those: 9 k-points) on 4 vCPUs, summing to 4.0 min.", "r²SCAN DFPT permittivity and Born charges with their ground state (12 atoms, 100 k-points, further k-points of its own for the field's response): 32 s on 16 vCPUs (AMD EPYC).", "phono3py and FourPhonon, phonon Boltzmann transport with three-phonon scattering and randomly sampled four-phonon processes, after a fit of force constants to given forces (12 atoms, 729 three-phonon q-points): 6.4 min on 16 vCPUs (Intel Xeon).", "Together these used 9.5 vCPU-hours."]}}